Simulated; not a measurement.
{"material": "Pbam Pb₃O₄(100) on F-43m CdS(110)", "family": "junctions of semiconductors and insulators", "design": {"substrate": "CdS F-43m", "film": "Pb3O4", "fit": 1}, "method": "One abrupt interface between two stoichiometric slabs in vacuum, at 0 K, with the film strained to the substrate. Indices are on the axes of each space group's standard setting. Each crystal was relaxed beforehand in r²SCAN+rVV10 in VASP. The learned potential PET-MAD ranked its faces and endings, and with D3 chose the arrangement, and but for magnetic metals and some other magnets set the film's thinning and inner displacements and each slab's far face, which DFT holds as they are. r²SCAN+rVV10 in our DFT code (PAW, 480 eV, dipole correction) relaxed up to 6 Å on each side of the interface, and the same atoms of each slab alone, for up to three pairs of endings. The values are those of the pair with the highest work of separation less the cost of its two cuts, which is the potential's less what the bare slabs gain in DFT. Band edges are those of the unstrained bulk crystals in HSE06, plus any spin–orbit shift from r²SCAN in VASP, lined up by the atoms' potentials in each slab's middle, and followed to the interface along any field there.", "check_against_measurements": {"summary": "The valence offsets were compared with published measurements on 103 pairs, whatever face was measured, and the conduction offsets on 40, many of them derived from measured gaps. They were 0.91 and 0.93 eV off (root mean square). Half of the valence offsets were within 0.38 eV, but 19 missed by over 1 eV, and the worst by 3.9 eV. Sorted afterwards, those with a face that is said to be made neutral by a partly filled plane, or with a warning of a field, did no better than predicting no change, and those with a gap of over 6 eV were about 1.2 eV off. The work and the dipole are unchecked. About a fifth of the library was added after this comparison: most of its magnets, ordered alloys and semimetals, every crystal of over 24 atoms, and those with Pr, Nd or a noble gas.", "properties": {"valence offset": {"bar": "missed, with a mean error in a change of 0.92 eV, against a bar of 0.35 and 1.76 for predicting no change", "least_change_taken_as_resolved": "0.95 eV"}, "conduction offset": {"bar": "missed, with a mean error in a change of 0.70 eV, against a bar of 0.35 and 1.42 for predicting no change", "least_change_taken_as_resolved": "0.95 eV"}}}, "known_limit": "Our DFT code often warns that a k-mesh, which is shifted off Γ, lacks the crystal's symmetry. For 107 bulk crystals with that warning, the HSE06 gaps were within 0.1 eV of VASP's. Its effect on the slabs is untested.", "warnings": ["Nothing tests how far the two crystals would react in time, or whether this interface could be grown. Other faces, endings or oxygen contents can give very different values."], "caution": "Some of these results are doubtful; see the notes after them.", "substrate": {"formula": "CdS", "space_group": "F-43m", "lattice_lengths_A": [5.862, 5.862, 5.862], "face": "(110)", "cells_in_the_ending": 1, "outer_planes_before_relaxing": "CdS, CdS at 2.1 Å", "on_the_relaxed_bare_face": "each element's outermost atom lies at a depth of 0.0 Å for S and 0.7 Å for Cd", "hse06_gap_eV": 2.11, "r2scan_rvv10_gap_without_spin_orbit_coupling_eV": 1.5, "spin_orbit_coupling_included": true, "bare_ionisation_energy_eV": 6.7, "bare_electron_affinity_eV": 4.59}, "film": {"formula": "Pb3O4", "space_group": "Pbam", "lattice_lengths_A": [6.808, 9.883, 3.439], "face": "(100)", "cells_in_the_ending": 1, "outer_planes_before_relaxing": "O₂, Pb₃ at 1.1 Å, O₂ at 2.2 Å", "on_the_relaxed_bare_face": "each element's outermost atom lies at a depth of 0.0 Å for O and 0.9 Å for Pb", "note": "The lattice lengths are the unstrained crystal's, and the bare levels the strained film's.", "hse06_gap_eV": 1.74, "r2scan_rvv10_gap_without_spin_orbit_coupling_eV": 1.23, "spin_orbit_coupling_included": true, "bare_ionisation_energy_eV": 6.21, "bare_electron_affinity_eV": 4.47}, "fit": "2 cells of Pb₃O₄(100) on 3 of CdS(110), with [001] along [1-1-2], in 72.9 Å² and 164 atoms; the film is strained by +4.4% and +2.7% in the plane and −1.9% along its normal", "values": {"valence_offset_eV": -0.0, "conduction_offset_eV": -0.37, "work_of_separation_J_per_m2": 0.53, "shortest_distance_across_A": 2.24, "interface_dipole_eV": -0.49, "alignment": "between types I and II, as the two valence edges are nearly level"}, "standard_errors": {}, "definitions": {"valence_offset_eV": "The film's valence edge less the substrate's.", "conduction_offset_eV": "The film's conduction edge less the substrate's.", "work_of_separation_J_per_m2": "The energy to part the interface into two relaxed slabs, with the film still strained.", "shortest_distance_across_A": "The shortest distance between an atom of the substrate and one of the film.", "interface_dipole_eV": "How far joining raises the film's levels against the substrate's, from where a common vacuum level puts them."}, "search": ["the learned potential PET-MAD, with D3's dispersion, relaxed 32 placings, and has a work of separation of 0.56 J/m² for this one", "CdS ends, before relaxing and in one cell of its face, in CdS, CdS at 2.1 Å", "Pb₃O₄ ends, before relaxing and in one cell of its face, in O₂, Pb₃ at 1.1 Å, O₂ at 2.2 Å"], "other_endings": [], "bonding": "shortest distance across 2.24 Å (O–Cd, the film's atom first); contacts within 1.17 times their covalent radii and 0.7 Å of both atoms' shortest: O–Cd 4.1 per nm² at 2.24–2.34 Å, Pb–S 1.4 per nm² at 2.74 Å", "structure": {"cell_A": [[4.145, 5.862, 0.0], [-8.29, 5.862, 0.0], [0.0, 0.0, 60.48]], "symbols": "Cd S Cd S Cd S Cd S Cd S Cd S Cd S Cd S Cd S Cd S Cd S Cd S Cd S Cd S Cd S Cd S Cd S Cd S Cd S Cd S Cd S Cd S Cd S Cd S Cd S Cd S Cd S Cd S Cd S Cd S Cd S Cd S Cd S O O Pb Pb Pb O O O O Pb Pb Pb O O O O Pb Pb Pb O O O O Pb Pb Pb O O O O Pb Pb Pb O O O O Pb Pb Pb O O O O Pb Pb Pb O O O O Pb Pb Pb O O O O Pb Pb Pb O O O O Pb Pb Pb O O O O Pb Pb Pb O O O O Pb Pb Pb O O O O Pb Pb Pb O O O O Pb Pb Pb O O", "substrate_atoms": 66, "positions_from_the_learned_potential_A": [[-4.14, 6.3, 8.53], [-2.06, 7.45, 7.88], [-2.07, 8.83, 9.98], [-4.14, 10.28, 10.15], [-4.14, 5.91, 12.21], [-2.07, 7.37, 12.12], [-2.07, 8.79, 14.22], [-4.15, 10.26, 14.22], [-4.15, 5.86, 16.3], [-2.07, 7.33, 16.3], [-2.07, 8.79, 18.37], [-4.15, 10.26, 18.37], [-4.15, 5.86, 20.44], [-2.07, 7.33, 20.44], [-2.07, 8.79, 22.51], [-4.15, 10.26, 22.51], [-4.17, 5.86, 24.62], [-2.04, 7.22, 24.46], [-2.05, 8.8, 26.41], [-4.17, 10.2, 26.47], [-4.35, 5.53, 28.9], [-2.43, 7.34, 28.37], [0.01, 0.44, 8.53], [-6.21, 7.45, 7.88], [2.08, 2.96, 9.98], [0.01, 4.42, 10.15], [0.0, 0.05, 12.21], [-6.21, 7.37, 12.12], [2.07, 2.93, 14.22], [0.0, 4.4, 14.22], [0.0, 0.0, 16.3], [-6.22, 7.33, 16.3], [2.07, 2.93, 18.37], [0.0, 4.4, 18.37], [0.0, 0.0, 20.44], [-6.22, 7.33, 20.44], [2.07, 2.93, 22.51], [0.0, 4.4, 22.51], [-0.03, 0.09, 24.5], [-6.22, 7.36, 24.63], [-6.21, 8.73, 26.83], [0.03, 4.42, 26.76], [0.05, 0.29, 28.1], [-6.26, 7.33, 28.9], [0.01, 6.3, 8.53], [-2.06, 1.59, 7.88], [-2.07, 2.96, 9.98], [-4.14, 4.42, 10.15], [0.0, 5.91, 12.21], [-2.07, 1.51, 12.12], [-2.07, 2.93, 14.22], [-4.15, 4.4, 14.22], [0.0, 5.86, 16.3], [-2.07, 1.47, 16.3], [-2.07, 2.93, 18.37], [-4.15, 4.4, 18.37], [0.0, 5.86, 20.44], [-2.07, 1.47, 20.44], [-2.07, 2.93, 22.51], [-4.15, 4.4, 22.51], [0.06, 5.8, 24.64], [-2.09, 1.52, 24.62], [-2.05, 2.96, 26.77], [-4.16, 4.36, 26.66], [-0.17, 6.26, 28.52], [2.14, 7.28, 28.75], [-4.03, 4.87, 52.59], [1.4, 7.62, 52.6], [-5.77, 6.1, 51.65], [-0.17, 8.74, 51.71], [-0.84, 2.61, 51.71], [-1.77, 9.87, 50.68], [-2.46, 3.76, 50.56], [-6.58, 6.68, 49.43], [2.51, 6.85, 49.32], [-4.77, 5.4, 48.37], [-4.21, 11.6, 48.34], [-1.57, 3.14, 48.3], [-2.63, 10.47, 47.37], [0.25, 1.85, 47.24], [-3.9, 4.79, 46.1], [1.52, 7.54, 45.97], [-5.72, 6.06, 45.06], [-0.06, 8.66, 45.0], [-0.63, 2.46, 44.94], [-1.64, 9.77, 44.03], [-2.46, 3.75, 43.91], [-6.59, 6.68, 42.75], [2.5, 6.83, 42.64], [-4.77, 5.4, 41.72], [-4.21, 11.59, 41.66], [-1.57, 3.12, 41.61], [-2.63, 10.47, 40.69], [0.25, 1.85, 40.56], [-3.9, 4.79, 39.42], [1.52, 7.54, 39.29], [-5.72, 6.06, 38.38], [-0.06, 8.66, 38.33], [-0.63, 2.46, 38.26], [-1.64, 9.77, 37.35], [-2.46, 3.75, 37.23], [-6.59, 6.68, 36.07], [2.5, 6.83, 35.96], [-4.74, 5.36, 35.22], [-4.21, 11.59, 35.0], [-1.55, 3.11, 34.92], [-2.61, 10.52, 34.04], [0.25, 1.84, 33.88], [-3.88, 4.67, 32.91], [1.67, 7.5, 32.52], [-5.66, 5.97, 32.02], [0.09, 8.68, 31.59], [-0.59, 2.53, 31.52], [-5.33, 4.05, 30.41], [-2.3, 3.87, 30.69], [-1.95, 7.8, 52.59], [-0.67, 4.69, 52.6], [-3.69, 9.03, 51.65], [-2.24, 5.81, 51.71], [1.23, 5.54, 51.71], [-3.84, 6.94, 50.68], [-0.39, 6.69, 50.56], [-4.51, 9.61, 49.43], [0.44, 3.92, 49.32], [-2.7, 8.33, 48.37], [-6.28, 8.67, 48.34], [0.5, 6.07, 48.3], [-4.7, 7.54, 47.37], [2.32, 4.78, 47.24], [-1.83, 7.72, 46.1], [-0.56, 4.61, 45.97], [-3.65, 8.99, 45.06], [-2.14, 5.73, 45.0], [1.44, 5.39, 44.94], [-3.71, 6.84, 44.03], [-0.38, 6.68, 43.91], [-4.52, 9.61, 42.75], [0.43, 3.9, 42.64], [-2.7, 8.33, 41.72], [-6.28, 8.66, 41.66], [0.5, 6.06, 41.61], [-4.7, 7.54, 40.69], [2.32, 4.78, 40.56], [-1.83, 7.72, 39.42], [-0.56, 4.61, 39.29], [-3.65, 8.99, 38.38], [-2.14, 5.73, 38.33], [1.44, 5.39, 38.26], [-3.71, 6.84, 37.35], [-0.38, 6.68, 37.23], [-4.52, 9.61, 36.07], [0.43, 3.9, 35.96], [-2.74, 8.35, 34.75], [-6.28, 8.65, 34.98], [0.48, 6.06, 35.01], [-4.77, 7.48, 33.96], [2.31, 4.8, 33.9], [-1.87, 7.92, 32.43], [-0.46, 4.61, 32.78], [-3.26, 8.8, 30.52], [-2.06, 5.72, 31.82], [1.54, 5.33, 31.72], [-3.77, 6.58, 30.88], [-0.28, 6.52, 30.73]], "relaxed_positions_A": [[-4.14, 6.3, 8.53], [-2.06, 7.45, 7.88], [-2.07, 8.83, 9.98], [-4.14, 10.28, 10.15], [-4.14, 5.91, 12.21], [-2.07, 7.37, 12.12], [-2.07, 8.79, 14.22], [-4.15, 10.26, 14.22], [-4.15, 5.86, 16.3], [-2.07, 7.33, 16.3], [-2.07, 8.79, 18.37], [-4.15, 10.26, 18.37], [-4.15, 5.86, 20.44], [-2.07, 7.33, 20.44], [-2.07, 8.79, 22.51], [-4.15, 10.26, 22.51], [-4.17, 5.85, 24.62], [-2.04, 7.22, 24.46], [-2.06, 8.8, 26.41], [-4.17, 10.2, 26.47], [-4.31, 5.54, 28.9], [-2.41, 7.35, 28.39], [0.01, 0.44, 8.53], [-6.21, 7.45, 7.88], [2.08, 2.96, 9.98], [0.01, 4.42, 10.15], [0.0, 0.05, 12.21], [-6.21, 7.37, 12.12], [2.07, 2.93, 14.22], [0.0, 4.4, 14.22], [0.0, 0.0, 16.3], [-6.22, 7.33, 16.3], [2.07, 2.93, 18.37], [0.0, 4.4, 18.37], [0.0, 0.0, 20.44], [-6.22, 7.33, 20.44], [2.07, 2.93, 22.51], [0.0, 4.4, 22.51], [-0.03, 0.09, 24.49], [-6.22, 7.36, 24.63], [-6.21, 8.73, 26.81], [0.03, 4.43, 26.77], [0.07, 0.28, 28.12], [-6.24, 7.34, 28.91], [0.01, 6.3, 8.53], [-2.06, 1.59, 7.88], [-2.07, 2.96, 9.98], [-4.14, 4.42, 10.15], [0.0, 5.91, 12.21], [-2.07, 1.51, 12.12], [-2.07, 2.93, 14.22], [-4.15, 4.4, 14.22], [0.0, 5.86, 16.3], [-2.07, 1.47, 16.3], [-2.07, 2.93, 18.37], [-4.15, 4.4, 18.37], [0.0, 5.86, 20.44], [-2.07, 1.47, 20.44], [-2.07, 2.93, 22.51], [-4.15, 4.4, 22.51], [0.06, 5.8, 24.63], [-2.09, 1.52, 24.63], [-2.04, 2.96, 26.77], [-4.15, 4.35, 26.66], [-0.16, 6.27, 28.52], [2.15, 7.28, 28.77], [-4.02, 4.87, 52.58], [1.4, 7.63, 52.58], [-5.76, 6.1, 51.64], [-0.17, 8.74, 51.7], [-0.84, 2.62, 51.69], [-1.77, 9.87, 50.66], [-2.45, 3.76, 50.55], [-6.58, 6.68, 49.41], [2.51, 6.85, 49.3], [-4.77, 5.4, 48.35], [-4.21, 11.6, 48.32], [-1.57, 3.14, 48.28], [-2.62, 10.48, 47.35], [0.25, 1.86, 47.23], [-3.9, 4.79, 46.08], [1.52, 7.54, 45.96], [-5.72, 6.06, 45.04], [-0.06, 8.66, 44.99], [-0.63, 2.46, 44.92], [-1.64, 9.77, 44.01], [-2.45, 3.75, 43.89], [-6.59, 6.68, 42.73], [2.5, 6.84, 42.63], [-4.77, 5.4, 41.71], [-4.21, 11.59, 41.65], [-1.57, 3.13, 41.59], [-2.62, 10.48, 40.67], [0.25, 1.86, 40.55], [-3.9, 4.79, 39.4], [1.52, 7.54, 39.28], [-5.72, 6.06, 38.36], [-0.06, 8.66, 38.31], [-0.63, 2.46, 38.24], [-1.64, 9.77, 37.33], [-2.45, 3.75, 37.22], [-6.59, 6.68, 36.05], [2.5, 6.84, 35.95], [-4.76, 5.37, 35.21], [-4.21, 11.6, 34.99], [-1.54, 3.11, 34.87], [-2.62, 10.52, 34.03], [0.25, 1.84, 33.88], [-3.88, 4.68, 32.92], [1.67, 7.52, 32.51], [-5.67, 5.96, 32.0], [0.08, 8.69, 31.59], [-0.62, 2.55, 31.45], [-5.33, 4.07, 30.41], [-2.31, 3.9, 30.68], [-1.95, 7.8, 52.58], [-0.67, 4.7, 52.58], [-3.69, 9.03, 51.64], [-2.24, 5.81, 51.7], [1.23, 5.55, 51.69], [-3.84, 6.94, 50.66], [-0.38, 6.69, 50.55], [-4.51, 9.62, 49.41], [0.44, 3.92, 49.3], [-2.69, 8.33, 48.35], [-6.28, 8.67, 48.32], [0.51, 6.07, 48.28], [-4.7, 7.55, 47.35], [2.33, 4.79, 47.23], [-1.83, 7.72, 46.08], [-0.55, 4.61, 45.96], [-3.65, 8.99, 45.04], [-2.13, 5.73, 44.99], [1.44, 5.39, 44.92], [-3.71, 6.84, 44.01], [-0.38, 6.68, 43.89], [-4.52, 9.61, 42.73], [0.43, 3.91, 42.63], [-2.7, 8.33, 41.71], [-6.28, 8.66, 41.65], [0.5, 6.06, 41.59], [-4.7, 7.55, 40.67], [2.33, 4.79, 40.55], [-1.83, 7.72, 39.4], [-0.55, 4.61, 39.28], [-3.65, 8.99, 38.36], [-2.13, 5.73, 38.31], [1.44, 5.39, 38.24], [-3.71, 6.84, 37.33], [-0.38, 6.68, 37.22], [-4.52, 9.61, 36.05], [0.43, 3.91, 35.95], [-2.77, 8.36, 34.77], [-6.29, 8.65, 34.96], [0.49, 6.05, 34.99], [-4.77, 7.49, 33.95], [2.31, 4.8, 33.9], [-1.89, 7.94, 32.42], [-0.47, 4.61, 32.78], [-3.26, 8.8, 30.55], [-2.07, 5.73, 31.83], [1.52, 5.36, 31.7], [-3.78, 6.59, 30.89], [-0.28, 6.53, 30.74]], "largest_force_eV_per_A": 0.079}, "notes_on_the_results": {"warnings": ["The joined cell has rearranged, moving an atom of Pb in Pb₃O₄ by 1.2 Å, and another search could end elsewhere."]}, "run_times": ["structure search with the learned potential PET-MAD and D3 (164 atoms): 317 s on 16 vCPUs (AMD EPYC).", "r²SCAN+rVV10 potentials and edges of a bulk crystal in our DFT code, 2 runs (2 to 14 atoms): 8 to 13 s each on 16 vCPUs (AMD EPYC, Intel Xeon).", "HSE06 band edges of a bulk crystal in our DFT code, 2 runs (2 to 14 atoms): 7 to 11 s each on 16 vCPUs (Intel Xeon).", "r²SCAN+rVV10 relaxation of a slab in our DFT code, 3 runs (66 to 164 atoms): 29 to 498 s each on 16 vCPUs (AMD EPYC).", "r²SCAN+rVV10 single point of a slab in our DFT code, 3 runs (66 to 164 atoms): 47 to 251 s each on 16 vCPUs (AMD EPYC)."]}